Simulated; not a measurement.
{"step": "CH3NCH2* → CH2NCH2* + H*", "face": "Cu(111)", "method": "r²SCAN+rVV10 single points in two plane-wave PAW programs, our DFT code and VASP 6.6.1 (at 600 eV, mostly on its GW or hard potentials, with real-space projectors and from a rough start in RPBE), on a saddle and the minima on its two sides, as rev-vdW-DF2 made them from a learned potential's path. They share the slab of 64 atoms, the k-mesh and the smearing. Both values are without spin, so that they can be compared. rev-vdW-DF2 found no moment at the saddle, though r²SCAN may have a lower, magnetic state. The minima needn't be the lowest states of the reactants and products, and a star marks what is adsorbed. This tests the programs, and says nothing of the functional's own error.", "bonded": {"before": "N to 1 Cu", "top": "C to 1 Cu (×2); N to 1 Cu; H to 1 Cu", "after": "C to 1 Cu (×2); N to 1 Cu; H to 3 Cu"}, "top_above_the_minimum_before_it_eV": {"our DFT code": 0.982, "VASP": 0.977, "difference": "0.005 eV, 0.5% of their mean size"}, "top_above_the_minimum_after_it_eV": {"our DFT code": 0.552, "VASP": 0.549, "difference": "0.003 eV, 0.5% of their mean size"}, "run_times": ["r²SCAN+rVV10 single point on a slab in our DFT code, with a search for lower electronic states, 3 runs (72 atoms): 285 to 401 s each on 16 vCPUs (Intel Xeon)."]}